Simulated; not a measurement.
{"series": "Diffusion of Te along the Σ11 (113)[1-10] symmetric tilt boundary of metals", "what_changes": "the host", "about": "These values are gathered from the members' own records, and the series may have further members that aren't given here. A pair of members is compared in the methods that have both. The methods disagree on it if two put it in opposite orders, each by more than any stated margin, and it's otherwise too close to tell if one is within that margin. Signs are counted likewise. A percentage is null where the mean size is within the margin. Agreement between methods doesn't show that they're right.", "quantities": [{"quantity": "activation energy in the easiest direction, in eV", "methods_and_checks": ["r²SCAN forms and saddles in the DFT code, from a learned potential's search, with the other methods as single points on those structures, scaled to their own lattices. They're at 0 K, with one defect in a small periodic cell. Each activation energy counts from the lowest state in its own cell, so a boundary that binds the mover can have a higher one than the crystal and still carry more. H, B, C, N and O were made to travel only as interstitials. This sort missed its lab check, of activation energies in metals. Differences between guests in one metal were off by 0.41 eV, or 148% of their measured size. Differences between metals' self-diffusion were off by 0.50 eV, or 54% of their measured size. Most guests' measurements are of the triple product, which includes segregation, and were compared with the route's top over the guest in the perfect crystal. The median of three of our higher-energy boundaries stood for a polycrystal. Each was taken in its easiest direction, though a real polycrystal needs the harder ones too."], "members": [{"member": "Cu (fcc)", "r²SCAN": 1.26, "PBEsol": 1.35, "RPBE": 1.07}, {"member": "Rh (fcc)", "r²SCAN": 2.18, "PBEsol": 2.44, "RPBE": 2.02}, {"member": "Ir (fcc)", "r²SCAN": 2.42, "PBEsol": 2.67, "RPBE": 2.26}], "agreement": {"margin": 0.05, "all methods": {"on_each_member's_sign": {"agree": 3, "disagree": 0}, "on_each_pair's_order": {"agree": 3, "disagree": 0}}, "PBEsol against r²SCAN": {"on_each_member's_sign": {"agree": 3, "disagree": 0}, "on_each_pair's_order": {"agree": 3, "disagree": 0}, "mean_difference": 0.2, "mean_absolute_difference_as_percent_of_the_mean_size": 10.2, "mean_absolute_difference_in_changes_between_members_as_percent_of_their_mean_size": 14.7}, "RPBE against r²SCAN": {"on_each_member's_sign": {"agree": 3, "disagree": 0}, "on_each_pair's_order": {"agree": 3, "disagree": 0}, "mean_difference": -0.17, "mean_absolute_difference_as_percent_of_the_mean_size": 8.7, "mean_absolute_difference_in_changes_between_members_as_percent_of_their_mean_size": 2.6}}}, {"quantity": "segregation energy of the lowest state, in eV (negative where it's bound)", "methods_and_checks": ["r²SCAN forms and saddles in the DFT code, from a learned potential's search, with the other methods as single points on those structures, scaled to their own lattices. They're at 0 K, with one defect in a small periodic cell. Each activation energy counts from the lowest state in its own cell, so a boundary that binds the mover can have a higher one than the crystal and still carry more. H, B, C, N and O were made to travel only as interstitials. This sort missed its lab check, of activation energies in metals. Differences between guests in one metal were off by 0.41 eV, or 148% of their measured size. Differences between metals' self-diffusion were off by 0.50 eV, or 54% of their measured size. Most guests' measurements are of the triple product, which includes segregation, and were compared with the route's top over the guest in the perfect crystal. The median of three of our higher-energy boundaries stood for a polycrystal. Each was taken in its easiest direction, though a real polycrystal needs the harder ones too."], "members": [{"member": "Cu (fcc)", "r²SCAN": -0.5, "PBEsol": -0.49, "RPBE": -0.39}, {"member": "Rh (fcc)", "r²SCAN": -0.47, "PBEsol": -0.5, "RPBE": -0.45}, {"member": "Ir (fcc)", "r²SCAN": -0.88, "PBEsol": -0.88, "RPBE": -0.82}], "agreement": {"margin": 0.05, "all methods": {"on_each_member's_sign": {"agree": 3, "disagree": 0}, "on_each_pair's_order": {"agree": 2, "disagree": 0, "too_close_to_tell": 1}}, "PBEsol against r²SCAN": {"on_each_member's_sign": {"agree": 3, "disagree": 0}, "on_each_pair's_order": {"agree": 2, "disagree": 0, "too_close_to_tell": 1}, "mean_difference": -0.00667, "mean_absolute_difference_as_percent_of_the_mean_size": 2.2, "mean_absolute_difference_in_changes_between_members_as_percent_of_their_mean_size": 9.8}, "RPBE against r²SCAN": {"on_each_member's_sign": {"agree": 3, "disagree": 0}, "on_each_pair's_order": {"agree": 2, "disagree": 0, "too_close_to_tell": 1}, "mean_difference": 0.0633, "mean_absolute_difference_as_percent_of_the_mean_size": 10.3, "mean_absolute_difference_in_changes_between_members_as_percent_of_their_mean_size": 22.0}}}, {"quantity": "activation energy in the easiest direction less the perfect crystal's, in eV", "methods_and_checks": ["r²SCAN forms and saddles in the DFT code, from a learned potential's search, with the other methods as single points on those structures, scaled to their own lattices. They're at 0 K, with one defect in a small periodic cell. Each activation energy counts from the lowest state in its own cell, so a boundary that binds the mover can have a higher one than the crystal and still carry more. H, B, C, N and O were made to travel only as interstitials. This sort missed its lab check, of activation energies in metals. Differences between guests in one metal were off by 0.41 eV, or 148% of their measured size. Differences between metals' self-diffusion were off by 0.50 eV, or 54% of their measured size. Most guests' measurements are of the triple product, which includes segregation, and were compared with the route's top over the guest in the perfect crystal. The median of three of our higher-energy boundaries stood for a polycrystal. Each was taken in its easiest direction, though a real polycrystal needs the harder ones too."], "members": [{"member": "Cu (fcc)", "r²SCAN": -0.28, "PBEsol": -0.31, "RPBE": -0.27}, {"member": "Rh (fcc)", "r²SCAN": -0.96, "PBEsol": -1.07, "RPBE": -0.89}, {"member": "Ir (fcc)", "r²SCAN": -1.14, "PBEsol": -1.25, "RPBE": -1.08}], "agreement": {"margin": 0.05, "all methods": {"on_each_member's_sign": {"agree": 3, "disagree": 0}, "on_each_pair's_order": {"agree": 3, "disagree": 0}}, "PBEsol against r²SCAN": {"on_each_member's_sign": {"agree": 3, "disagree": 0}, "on_each_pair's_order": {"agree": 3, "disagree": 0}, "mean_difference": -0.0833, "mean_absolute_difference_as_percent_of_the_mean_size": 10.5, "mean_absolute_difference_in_changes_between_members_as_percent_of_their_mean_size": 9.3}, "RPBE against r²SCAN": {"on_each_member's_sign": {"agree": 3, "disagree": 0}, "on_each_pair's_order": {"agree": 3, "disagree": 0}, "mean_difference": 0.0467, "mean_absolute_difference_as_percent_of_the_mean_size": 5.9, "mean_absolute_difference_in_changes_between_members_as_percent_of_their_mean_size": 7.0}}}, {"quantity": "activation energy of that mover's dilute flux in the easiest direction less the perfect crystal's, in eV (with the segregation energy counted)", "methods_and_checks": ["r²SCAN forms and saddles in the DFT code, from a learned potential's search, with the other methods as single points on those structures, scaled to their own lattices. They're at 0 K, with one defect in a small periodic cell. Each activation energy counts from the lowest state in its own cell, so a boundary that binds the mover can have a higher one than the crystal and still carry more. H, B, C, N and O were made to travel only as interstitials. This sort missed its lab check, of activation energies in metals. Differences between guests in one metal were off by 0.41 eV, or 148% of their measured size. Differences between metals' self-diffusion were off by 0.50 eV, or 54% of their measured size. Most guests' measurements are of the triple product, which includes segregation, and were compared with the route's top over the guest in the perfect crystal. The median of three of our higher-energy boundaries stood for a polycrystal. Each was taken in its easiest direction, though a real polycrystal needs the harder ones too."], "members": [{"member": "Cu (fcc)", "r²SCAN": -0.78, "PBEsol": -0.8, "RPBE": -0.66}, {"member": "Rh (fcc)", "r²SCAN": -1.43, "PBEsol": -1.57, "RPBE": -1.33}, {"member": "Ir (fcc)", "r²SCAN": -2.02, "PBEsol": -2.14, "RPBE": -1.9}], "agreement": {"margin": 0.05, "all methods": {"on_each_member's_sign": {"agree": 3, "disagree": 0}, "on_each_pair's_order": {"agree": 3, "disagree": 0}}, "PBEsol against r²SCAN": {"on_each_member's_sign": {"agree": 3, "disagree": 0}, "on_each_pair's_order": {"agree": 3, "disagree": 0}, "mean_difference": -0.0933, "mean_absolute_difference_as_percent_of_the_mean_size": 6.6, "mean_absolute_difference_in_changes_between_members_as_percent_of_their_mean_size": 9.7}, "RPBE against r²SCAN": {"on_each_member's_sign": {"agree": 3, "disagree": 0}, "on_each_pair's_order": {"agree": 3, "disagree": 0}, "mean_difference": 0.113, "mean_absolute_difference_as_percent_of_the_mean_size": 8.0, "mean_absolute_difference_in_changes_between_members_as_percent_of_their_mean_size": 1.6}}}]}